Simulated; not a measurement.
{"reaction": "Rh(C2H4)2(acac) + N2H4 → Rh(C2H4)2(acac)(NH2)2", "what": "Oxidative addition in the gas: the metal inserts into the N–NH2 bond of N2H4.", "abbreviations": {"acac": "acetylacetonate, C5H7O2"}, "about": "One reaction of two uncharged molecules in the gas. The first is a precursor for atomic layer or chemical vapour deposition, a fragment of one or the product of its earlier exchanges, and the other a co-reactant, etchant, by-product or radical that it may meet. Such reactions run where doses overlap, and are only analogues of those on a surface. The reaction was listed by rule, so the same pair may react faster in another way, and its molecules may never have been made. Each is taken as a monomer, though some, such as BH3 and many of Al's, dimerise. Formulas show which atoms are joined, and no multiple bonds.", "method": {"program": "PySCF 2.15.1, in Gaussian basis sets with density fitting. Elements beyond Kr have scalar-relativistic core potentials, and lighter ones no relativity.", "search": "The learned potential OrbMol-v2 searched each molecule's shapes, conformers and spins. It sought the path from random guesses with the bonds half made, and by drawing the free molecules together, and followed each saddle down on both sides. Isomers of one complex are taken to interconvert freely.", "structures": "The lowest few forms of each molecule and the lowest path's saddles were relaxed in ωB97X-D3(BJ), in def2-TZVP with def2-SVP on C and H. So were that path's intermediates, and the reactants' complex and the deepest one where the potential binds them by over 34 kJ/mol, in one whole spin. That functional also gave the harmonic vibrations (by finite differences), the dipoles, the Mayer bond orders and the Hirshfeld charges, whose free atoms are spherical, spin-restricted Hartree–Fock ones.", "energies": "Single points on those structures in def2-TZVPD, with no counterpoise correction. ωB97M-V is the main method, and each molecule has the spin that is lowest in it. Open shells are unrestricted, and so is a singlet saddle, pair's complex or molecule with a partly filled d shell, where ωB97X-D3(BJ) finds that lower. Those states were tested for stability only in that functional, from which the others start. The d⁰ molecules of Cr, Ru and Os were tested too, unless a doubt says otherwise, but are taken as open shells only where all four functionals prefer that by 8 kJ/mol or more, since exact exchange favours it. Other singlet molecules are restricted and untested. r²SCAN has no exact exchange, and usually puts barriers too low. Spin–orbit coupling is left out, but for the levels of free O, OH and halogen atoms, which are from separate first-order PBE0 runs in our DFT code.", "thermal_terms": "Ideal gases at 1 bar, of rigid rotors with unscaled harmonic vibrations, each in one conformer. The entropy of modes under about 100 cm⁻¹ is damped by Grimme's formula. All the methods share these terms.", "rates": "Transition-state theory from the free reactants over each saddle, with Eckart's tunnelling. That is in series with their meeting, as hard spheres 5 Å across, and with the products' parting, by detailed balance with such a meeting (or for a single product, with its falling apart at kT/h). They're forward rates, in the limit of high pressure, with any complex in a steady state. An error of 10 kJ/mol changes one eightfold at 300 °C. The shared entropies' error can be tenfold too, and isn't in the spread."}, "known_errors": ["Against measurements on small molecules, ωB97M-V missed three of our five marks. Its reaction enthalpies are off by 7 kJ/mol on average (8%) in 27 cases with no transition metal, which passed, and by 20 (24%) in 14 with one, which missed. Its 16 rates of abstraction are off threefold on average, which passed. Its 12 other rates are off twentyfold, and their changes between like cases by 106%, which missed. The worst are its only two of transition metals: Ti(NMe2)4 with NH3 is ten million times too slow, for no known reason, and Fe(CO)4 with H2, which changes spin, 20,000 times too fast. Its 20 activation energies are off by 7 kJ/mol (42%), which missed. In that order CCSD(T), which lacks that Ti case, is off by 6%, 16%, elevenfold, eightfold and 21%. Four more cases have no calculated rate. Nearly all the rates are of silanes and germanes, and none is of Mo, W, Ru, Rh or Ir, nor of an exchange between centres, a silylation, an addition to an oxo or a transfer of O.", "In 47 random cases with a rate, most of them small, a separate search from other random starts gave one over ten times higher in 1 (2%), by 300,000 times, and over ten times lower in 2.", "DFT refines only the potential's lowest saddle for a stage, unless that fails. "], "molecules": {"Rh(C2H4)2(acac)": {"spin": "singlet", "charges_e": ["Rh +0.36"], "dipole_D": 1.29, "symmetry_number": 2}, "N2H4": {"spin": "singlet", "reacting_bonds": ["N–N 1.42 Å, order 1.08"], "charges_e": ["N -0.23"], "dipole_D": 2.04, "symmetry_number": 2}, "Rh(C2H4)2(acac)(NH2)2": {"spin": "singlet", "reacting_bonds": ["Rh–N 2.00 Å, order 1.04", "Rh–N 1.98 Å, order 1.00"], "charges_e": ["Rh +0.51"], "dipole_D": 3.14, "symmetry_number": 1}}, "the_parted_bond_in_the_product": "N–N 2.89 Å, order 0.00", "reaction_enthalpy_at_298_K_kJ_mol": {"ωB97M-V": 17.0, "PW6B95-D3(BJ)": 25.7, "PBE0-D3(BJ)": 36.6, "r²SCAN-D4": -2.5, "range": "39.1 kJ/mol, 191% of their mean size", "signs": "differ"}, "of_which_zero_point_kJ_mol": -2.3, "reaction_entropy_at_298_K_J_mol_K": -148.8, "ωB97M-V_reaction_free_energy_at_1_bar_kJ_mol": {"100 °C": 72.7, "200 °C": 87.4, "300 °C": 101.7, "400 °C": 115.7}, "paths": [{"whole_spin": "singlet", "tries": 200, "path": "The lowest found. A lower one may exist.", "stages": [{"saddle_between": "the reactants' complex and the product, by descents on the potential, whose saddle is like this one", "imaginary_mode_cm-1": "644i", "enthalpy_over_the_free_reactants_at_298_K_kJ_mol": {"ωB97M-V": 208.5, "PW6B95-D3(BJ)": 195.4, "PBE0-D3(BJ)": 194.8, "r²SCAN-D4": 149.3, "range": "59.2 kJ/mol, 32% of their mean size", "signs": "agree"}, "of_which_zero_point_kJ_mol": -4.7, "entropy_at_298_K_J_mol_K": -164.5, "parting": ["N–N 2.06 Å, order 0.55"], "forming": ["Rh–N 2.14 Å, order 0.61", "Rh–N 1.96 Å, order 0.72"], "charge_on_the_first_reactants_atoms_e": 0.0, "spin_on_them": 0.39, "structure_Å": "Rh 0.00 0.00 0.00; C -0.25 -1.72 -1.23; H 0.60 -2.38 -1.05; H -0.38 -1.42 -2.28; C -1.31 -1.65 -0.33; H -2.29 -1.29 -0.65; H -1.32 -2.28 0.57; C -0.80 1.19 -1.59; H -1.17 0.59 -2.43; H -0.03 1.93 -1.85; C -1.58 1.36 -0.45; H -2.56 0.88 -0.36; H -1.39 2.20 0.22; C 4.12 2.02 3.83; H 5.13 1.82 3.44; H 4.04 3.11 3.97; H 3.99 1.52 4.80; C 3.05 1.55 2.86; O 2.09 0.91 3.29; C 3.26 1.90 1.46; H 4.26 2.25 1.19; C 2.31 1.85 0.47; C 2.71 2.12 -0.97; H 2.15 2.99 -1.35; H 2.44 1.25 -1.59; H 3.78 2.31 -1.08; O 1.05 1.64 0.69; N -0.41 -0.19 2.09; H 0.27 0.35 2.63; H -0.58 -1.06 2.58; N 1.21 -1.03 1.14; H 1.84 -0.53 1.77; H 1.09 -1.99 1.42"}]}], "rates": {"°C": [100, 200, 300, 400], "log10_rate_constant_cm3_per_molecule_and_s": {"ωB97M-V": [-44.1, -37.8, -33.6, -30.6], "PW6B95-D3(BJ)": [-42.3, -36.3, -32.4, -29.6], "PBE0-D3(BJ)": [-42.2, -36.3, -32.4, -29.6], "r²SCAN-D4": [-35.8, -31.2, -28.2, -26.0], "range": [8.3, 6.6, 5.4, 4.6]}, "ωB97M-V_log10_chance_per_collision": [-34.7, -28.5, -24.3, -21.4], "ωB97M-V_limited_at_300_°C_by": "a saddle", "ωB97M-V_tunnelling_factor_at_the_highest_saddle": [1.3, 1.2, 1.1, 1.1]}, "doubts": ["A single product has to lose its energy in collisions, so at a reactor's low pressure the rate can be far lower, or the product may fall apart in another way.", "Some of these results are doubtful; see the notes after them."], "notes_on_the_results": {"doubts": ["The singlet saddle mixes spins (⟨S²⟩ is 0.20 in ωB97M-V, for 0), so one determinant describes it poorly, and nothing was projected out."]}, "run_times": ["search over shapes, conformers and spins, with the learned potential OrbMol-v2, 2 runs (27 to 33 atoms): 146 to 370 s each on 16 vCPUs (AMD EPYC).", "ωB97X-D3(BJ) relaxations and vibrations, and single points in four functionals, in PySCF, 2 runs (27 to 33 atoms): 2,553 to 7,389 s each on 16 vCPUs (AMD EPYC, Intel Xeon).", "search over shapes, conformers and spins, with the learned potential OrbMol-v2 (6 atoms): 16 s on 4 vCPUs (AMD EPYC).", "ωB97X-D3(BJ) relaxations and vibrations, and single points in four functionals, in PySCF (6 atoms): 35 s on 4 vCPUs (AMD EPYC).", "search for a reaction's path, with the learned potential OrbMol-v2, 2 runs (33 atoms): 2,276 to 2,480 s each on 16 vCPUs (AMD EPYC).", "ωB97X-D3(BJ) saddle search and vibrations, and single points in four functionals, in PySCF (33 atoms): 14,679 s on 16 vCPUs (AMD EPYC)."]}